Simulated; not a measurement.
{"material": "Fd-3m PrMg₂(100) on Imma Zn₂SnO₄(001) [spinel (100)]", "family": "metals on semiconductors and insulators", "design": {"substrate": "Zn2SnO4", "film": "PrMg2", "fit": 1}, "method": "One abrupt interface between two stoichiometric slabs in vacuum, at 0 K, with the film strained to the substrate. Indices are on the axes of each space group's standard setting. Each crystal was relaxed beforehand in r²SCAN+rVV10 in VASP. The learned potential PET-MAD ranked its faces and endings, and with D3 chose the arrangement, and but for magnetic metals and some other magnets set the film's thinning and inner displacements and each slab's far face, which DFT holds as they are. r²SCAN+rVV10 in our DFT code (PAW, 480 eV, dipole correction) relaxed up to 6 Å on each side of the interface, and the same atoms of each slab alone, for up to three pairs of endings. The values are those of the pair with the highest work of separation less the cost of its two cuts, which is the potential's less what the bare slabs gain in DFT. Band edges are those of the unstrained bulk crystals in HSE06, plus any spin–orbit shift from r²SCAN in VASP, lined up by the atoms' potentials in each slab's middle, and followed to the interface along any field there.", "check_against_measurements": {"summary": "The barriers were compared with published measurements on 249 pairs, whatever face was measured and with a pair's two barriers related by its measured gap, and were 0.45 eV off for electrons and 0.53 for holes (root mean square), with the largest misses on wide gaps. Their differences between two substrates under one metal beat predicting none, though for electrons only narrowly without the gaps of over 5 eV, but those between two metals on one substrate didn't: they were 0.44 eV off against 0.38, though 70% of those measured at 0.2 eV or more had the right sign. The works were compared with those of 62 pairs, mostly from liquid drops on ceramics or glass and then raised by 28% (the median by which the solid metals' calculated surface energies exceed their liquids' measured surface tensions), and were 0.76 J/m² too high on average, most of all on nitrides, SiC and diamond, and their differences were worse than predicting none (1.04 against 0.54 J/m²). The dipole is unchecked. Where two metals' barriers were calculated to differ by 0.65 eV or more, the measured difference was typically a third of that, so a ranking of metals is the calculation's, and may not hold in real contacts. The 25 electron barriers that were calculated at 0.6 eV or less, with 1.5 eV or more for holes, were 0.5 eV too low on average. About a fifth of the library was added after this comparison: most of its magnets, ordered alloys and semimetals, every crystal of over 24 atoms, and those with Pr, Nd or a noble gas. Eleven electron barriers with those metals, seven of them Cr's, were then 0.77 eV off, or 0.43 without Cr on BN, which was 2.2 eV too low. Three more were stopped unfinished.", "properties": {"electron barrier": {"bar": "missed, with an error in a change of substrate of 0.63 eV, against a bar of 0.40 and 1.31 for predicting no change", "least_change_taken_as_resolved": "0.65 eV"}, "hole barrier": {"bar": "missed, with an error in a change of substrate of 0.80 eV, against a bar of 0.40 and 1.71 for predicting no change", "least_change_taken_as_resolved": "0.8 eV"}}, "failed": {"a barrier's change between two metals on one substrate": "an error of 0.44 eV, against a bar of 0.40 and 0.38 for predicting no change", "work of separation": "an error in a change of 1.04 J/m², against a bar of 0.45 and 0.54 for predicting no change"}}, "known_limit": "Against measurements of liquid metals on crystals with a gap, this method's works of separation did worse than predicting no change. They are those of ideal, clean faces, and can be many times the measured ones, above all on diamond, SiC and nitrides. Our DFT code often warns that a k-mesh, which is shifted off Γ, lacks the crystal's symmetry. For 107 bulk crystals with that warning, the HSE06 gaps were within 0.1 eV of VASP's. Its effect on the slabs is untested.", "warnings": ["The 4f electrons of Pr are held in the core, as for a trivalent atom, by pslibrary's PAW files with an added f projector that was set by agreement with VASP.", "Zn₂SnO₄ is a small ordered cell, which stands for a crystal whose mixed atoms are usually disordered. Its gap and band edges may differ from a random one's by a few tenths of an eV.", "Nothing tests how far the two crystals would react in time, or whether this interface could be grown. Other faces, endings or oxygen contents can give very different values."], "caution": "Some of these results are doubtful; see the notes after them.", "substrate": {"formula": "Zn2SnO4", "space_group": "Imma", "lattice_lengths_A": [5.984, 6.236, 8.66], "face": "(001)", "cells_in_the_ending": 1, "outer_planes_before_relaxing": "Sn₂O₄, Zn at 1.2 Å, Zn₂O₄ at 2.2 Å", "on_the_relaxed_bare_face": "each element's outermost atom lies at a depth of 0.0 Å for O, 0.2 Å for Sn and 1.2 Å for Zn", "hse06_gap_eV": 2.82, "r2scan_rvv10_gap_without_spin_orbit_coupling_eV": 1.53, "spin_orbit_coupling_included": true, "bare_ionisation_energy_eV": 6.77, "bare_electron_affinity_eV": 3.96}, "film": {"formula": "PrMg2", "space_group": "Fd-3m", "lattice_lengths_A": [8.689, 8.689, 8.689], "face": "(100)", "cells_in_the_ending": 1, "outer_planes_before_relaxing": "Mg, Pr at 1.1 Å, Mg₂ at 2.2 Å (the cut goes through a plane of Mg₂, and leaves it partly filled, with Mg)", "on_the_relaxed_bare_face": "each element's outermost atom lies at a depth of 0.0 Å for Mg and 1.1 Å for Pr", "note": "The lattice lengths are the unstrained crystal's, and the bare levels the strained film's.", "bare_work_function_eV": 3.27}, "fit": "1 cell of PrMg₂(100) on 1 of Zn₂SnO₄(001), with [01-1] along [100], in 37.3 Å² and 102 atoms; the film is strained by +1.5% and −2.6% in the plane and +0.4% along its normal", "values": {"electron_barrier_eV": -0.7, "hole_barrier_eV": 3.51, "work_of_separation_J_per_m2": 3.4, "shortest_distance_across_A": 1.99, "interface_dipole_eV": 0.01}, "standard_errors": {"electron_barrier_eV": 0.7, "hole_barrier_eV": 0.7, "interface_dipole_eV": 0.7}, "definitions": {"electron_barrier_eV": "The substrate's conduction edge less the Fermi level.", "hole_barrier_eV": "The Fermi level less the substrate's valence edge.", "work_of_separation_J_per_m2": "The energy to part the interface into two relaxed slabs, with the film still strained.", "shortest_distance_across_A": "The shortest distance between an atom of the substrate and one of the film.", "interface_dipole_eV": "How far joining raises the film's levels against the substrate's, from where a common vacuum level puts them.", "standard_errors": "Rough allowances for tied endings, a field in a slab, charge in r²SCAN's bands or a semimetal's gap on the k-mesh. They aren't statistical, and leave out the method's own error."}, "search": ["the learned potential PET-MAD, with D3's dispersion, relaxed 48 placings of 6 pairs of endings, and has a work of separation of 3.53 J/m² for this one", "Zn₂SnO₄ ends, before relaxing and in one cell of its face, in Sn₂O₄, Zn at 1.2 Å, Zn₂O₄ at 2.2 Å", "PrMg₂ ends, before relaxing and in one cell of its face, in Mg, Pr at 1.1 Å, Mg₂ at 2.2 Å (the cut goes through a plane of Mg₂, and leaves it partly filled, with Mg)", "Zn₂SnO₄'s indices are on its ordered cell's axes, and its (001) is the (100) face of its parent spinel", "the potential has no spin, and was given La in place of Pr"], "other_endings": ["in the same DFT with Zn₂SnO₄ ending in Zn, Zn₂O₄ at 0.9 Å, Zn at 1.9 Å and PrMg₂ ending in Pr, Mg₂ at 1.1 Å, Pr at 2.2 Å, which ranks 0.28 J/m² behind: electron barrier 0.10 eV, hole barrier 2.71 eV, dipole −1.14 eV and work of separation 3.05 J/m², with a bare ionisation energy of 6.92 eV for Zn₂SnO₄, a bare work function of 3.06 eV for PrMg₂ and Pr–O nearest across (its joined cell's furthest atom, of Zn, moved 2.12 Å; less sure, for charge in r²SCAN's own bands, a rearranged joined cell and the start of a reaction or of mixing)", "in the same DFT with Zn₂SnO₄ ending in Zn, Zn₂O₄ at 0.9 Å, Zn at 1.9 Å, which ranks 0.34 J/m² behind: electron barrier −0.45 eV, hole barrier 3.26 eV, dipole −0.38 eV and work of separation 3.07 J/m², with a bare ionisation energy of 6.92 eV for Zn₂SnO₄ and Mg–O nearest across (its joined cell's furthest atom, of Zn, moved 2.10 Å; less sure, for charge in r²SCAN's own bands, a negative barrier, a rearranged joined cell and the start of a reaction or of mixing)"], "bonding": "shortest distance across 1.99 Å (Mg–O, the film's atom first); contacts within 1.17 times their covalent radii and 0.7 Å of both atoms' shortest: Mg–O 13.4 per nm² at 1.99–2.20 Å, Pr–O 10.7 per nm² at 2.45–2.52 Å, Mg–Zn 2.7 per nm² at 2.52 Å, Mg–Sn 5.4 per nm² at 3.09 Å, Pr–Sn 2.7 per nm² at 3.86 Å", "structure": {"cell_A": [[5.984, 0.0, 0.0], [0.0, 6.236, 0.0], [0.0, 0.0, 51.2]], "symbols": "Zn O O Zn Zn O O Zn O O Sn Sn O O Zn O O Zn Zn O O Zn O O Sn Sn O O Zn O O Zn Zn O O Zn O O Sn Sn O O Zn O O Zn Zn O O Zn O O Sn Sn O O Zn O O Zn Zn O O Zn O O Sn Sn O O Zn O O Zn Zn O O Zn O O Sn Sn O O Mg Pr Mg Mg Pr Mg Mg Pr Mg Mg Pr Mg Mg Pr Mg Mg Pr Mg", "substrate_atoms": 84, "positions_from_the_learned_potential_A": [[2.98, 4.68, 6.69], [5.98, 0.12, 6.94], [5.98, 2.99, 6.94], [1.31, 1.56, 7.08], [4.67, 1.56, 7.07], [2.99, 2.91, 7.13], [2.99, 0.2, 7.13], [5.98, 4.68, 7.8], [1.61, 1.56, 9.24], [4.38, 1.56, 9.24], [2.99, 3.1, 9.24], [2.99, 0.02, 9.24], [4.35, 4.68, 9.17], [1.63, 4.68, 9.16], [0.0, 1.56, 10.44], [2.99, 3.23, 11.27], [2.99, 6.12, 11.27], [4.49, 4.68, 11.36], [1.5, 4.68, 11.36], [0.0, 6.13, 11.49], [0.0, 3.22, 11.49], [2.99, 1.56, 12.31], [4.59, 4.68, 13.52], [1.4, 4.68, 13.52], [0.0, 0.0, 13.53], [0.0, 3.12, 13.53], [1.4, 1.56, 13.53], [4.59, 1.56, 13.53], [2.99, 4.68, 14.75], [0.0, 0.11, 15.57], [0.0, 3.01, 15.57], [1.5, 1.56, 15.69], [4.49, 1.56, 15.69], [2.99, 3.01, 15.82], [2.99, 0.11, 15.82], [0.0, 4.68, 16.64], [1.59, 1.56, 17.85], [4.39, 1.56, 17.85], [2.99, 3.12, 17.86], [2.99, 0.0, 17.86], [4.39, 4.68, 17.86], [1.59, 4.68, 17.86], [0.0, 1.56, 19.08], [2.99, 3.22, 19.9], [2.99, 6.13, 19.9], [4.49, 4.68, 20.02], [1.5, 4.68, 20.02], [0.0, 6.13, 20.15], [0.0, 3.22, 20.15], [2.99, 1.56, 20.97], [4.59, 4.68, 22.18], [1.4, 4.68, 22.18], [0.0, 0.0, 22.19], [0.0, 3.12, 22.19], [1.4, 1.56, 22.19], [4.59, 1.56, 22.19], [2.99, 4.68, 23.41], [0.0, 0.11, 24.23], [0.0, 3.01, 24.23], [1.5, 1.56, 24.35], [4.49, 1.56, 24.35], [2.99, 3.01, 24.48], [2.99, 0.11, 24.48], [0.0, 4.68, 25.3], [1.61, 1.56, 26.6], [4.38, 1.56, 26.63], [3.0, 3.15, 26.47], [2.99, 6.23, 26.52], [4.41, 4.7, 26.55], [1.57, 4.7, 26.55], [0.03, 1.45, 27.86], [2.99, 3.4, 28.48], [2.99, 6.11, 28.61], [4.59, 4.64, 28.69], [1.37, 4.61, 28.68], [0.01, 6.07, 29.04], [5.96, 3.09, 28.99], [3.15, 1.71, 29.18], [4.35, 4.66, 30.85], [1.59, 4.54, 30.83], [5.9, 6.05, 31.21], [0.13, 2.86, 31.05], [1.76, 1.51, 30.75], [4.32, 1.35, 30.79], [3.02, 4.34, 44.51], [0.03, 2.99, 43.45], [4.51, 6.14, 42.54], [1.52, 6.14, 42.54], [3.01, 3.07, 41.52], [0.02, 1.46, 40.34], [0.02, 4.58, 40.34], [3.01, 6.14, 39.18], [1.52, 3.02, 38.17], [4.51, 3.02, 38.16], [0.02, 6.14, 37.09], [3.0, 4.54, 35.99], [3.0, 1.49, 35.99], [0.03, 3.01, 35.0], [4.49, 6.14, 34.0], [1.47, 6.15, 33.93], [3.11, 3.02, 32.12], [2.91, 6.02, 30.74]], "relaxed_positions_A": [[2.98, 4.68, 6.69], [5.98, 0.12, 6.94], [5.98, 2.99, 6.94], [1.31, 1.56, 7.08], [4.67, 1.56, 7.07], [2.99, 2.91, 7.13], [2.99, 0.2, 7.13], [5.98, 4.68, 7.8], [1.61, 1.56, 9.24], [4.38, 1.56, 9.24], [2.99, 3.1, 9.24], [2.99, 0.02, 9.24], [4.35, 4.68, 9.17], [1.63, 4.68, 9.16], [0.0, 1.56, 10.44], [2.99, 3.23, 11.27], [2.99, 6.12, 11.27], [4.49, 4.68, 11.36], [1.5, 4.68, 11.36], [0.0, 6.13, 11.49], [0.0, 3.22, 11.49], [2.99, 1.56, 12.31], [4.59, 4.68, 13.52], [1.4, 4.68, 13.52], [0.0, 0.0, 13.53], [0.0, 3.12, 13.53], [1.4, 1.56, 13.53], [4.59, 1.56, 13.53], [2.99, 4.68, 14.75], [0.0, 0.11, 15.57], [0.0, 3.01, 15.57], [1.5, 1.56, 15.69], [4.49, 1.56, 15.69], [2.99, 3.01, 15.82], [2.99, 0.11, 15.82], [0.0, 4.68, 16.64], [1.59, 1.56, 17.85], [4.39, 1.56, 17.85], [2.99, 3.12, 17.86], [2.99, 0.0, 17.86], [4.39, 4.68, 17.86], [1.59, 4.68, 17.86], [0.0, 1.56, 19.08], [2.99, 3.22, 19.9], [2.99, 6.13, 19.9], [4.49, 4.68, 20.02], [1.5, 4.68, 20.02], [0.0, 6.13, 20.15], [0.0, 3.22, 20.15], [2.99, 1.56, 20.97], [4.59, 4.68, 22.18], [1.4, 4.68, 22.18], [0.0, 0.0, 22.19], [0.0, 3.12, 22.19], [1.4, 1.56, 22.19], [4.59, 1.56, 22.19], [2.99, 4.68, 23.41], [0.0, 0.11, 24.23], [0.0, 3.01, 24.23], [1.5, 1.56, 24.35], [4.49, 1.56, 24.35], [2.99, 3.01, 24.48], [2.99, 0.11, 24.48], [0.0, 4.68, 25.3], [1.6, 1.56, 26.6], [4.38, 1.56, 26.6], [3.0, 3.15, 26.48], [2.99, 6.23, 26.53], [4.41, 4.7, 26.55], [1.58, 4.7, 26.55], [0.01, 1.49, 27.87], [3.0, 3.37, 28.48], [2.99, 6.1, 28.62], [4.6, 4.63, 28.69], [1.4, 4.63, 28.69], [0.01, 6.09, 29.01], [5.99, 3.12, 29.02], [2.99, 1.7, 29.25], [4.42, 4.57, 30.83], [1.59, 4.55, 30.86], [5.98, 6.25, 31.14], [0.02, 3.07, 31.1], [1.69, 1.43, 30.8], [4.29, 1.4, 30.78], [3.0, 4.3, 44.43], [0.01, 2.94, 43.37], [4.48, 6.1, 42.46], [1.5, 6.09, 42.46], [2.99, 3.02, 41.44], [0.0, 1.41, 40.26], [-0.0, 4.54, 40.26], [2.99, 6.1, 39.1], [1.5, 2.98, 38.09], [4.49, 2.98, 38.08], [0.01, 6.13, 36.96], [2.99, 4.51, 35.87], [2.99, 1.47, 35.85], [0.0, 2.97, 34.96], [4.52, 6.08, 33.85], [1.48, 6.08, 33.84], [3.03, 2.97, 32.18], [2.99, 5.97, 30.82]], "largest_force_eV_per_A": 0.067}, "notes_on_the_results": {"warnings": ["Alone, the slab of Zn₂SnO₄ has states deep in its gap, as a face that isn't fully reconstructed does. Its bare levels, the dipole and the work may therefore be far from a real surface's, and so may the line-up where the crystals hardly bond.", "The Fermi level has reached r²SCAN's own conduction band, whose carriers hold it back, so the barriers are less sure. The edges are read just behind the relaxed atoms.", "A negative barrier's size isn't reliable, since the edges were corrected after the charge had settled, and the k-mesh misses the band's extremum. It means that there is little or no barrier, and that the other is about the gap.", "The joined cell has rearranged, moving an atom of Mg in PrMg₂ by 3.4 Å, and another search could end elsewhere."]}, "run_times": ["structure search with the learned potential PET-MAD and D3 (102 atoms): 395 s on 16 vCPUs (AMD EPYC).", "r²SCAN+rVV10 potentials and edges of a bulk crystal in our DFT code (14 atoms): 10 s on 16 vCPUs (AMD EPYC).", "HSE06 band edges of a bulk crystal in our DFT code (14 atoms): 15 s on 16 vCPUs (AMD EPYC).", "r²SCAN+rVV10 relaxation of a slab in our DFT code, 7 runs (18 to 102 atoms): 36 to 1,032 s each on 16 vCPUs (Intel Xeon).", "r²SCAN+rVV10 single point of a slab in our DFT code, 7 runs (18 to 102 atoms): 29 to 354 s each on 16 vCPUs (Intel Xeon)."]}